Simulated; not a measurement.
{"material": "P6₃/mmc V₂AlC(0001) on P4₂/mnm PbO₂(101)", "family": "metals on semiconductors and insulators", "design": {"substrate": "PbO2", "film": "V2AlC", "fit": 1}, "method": "Our DFT code. r²SCAN+rVV10 with PAW at 480 eV and a dipole correction, on two stoichiometric slabs that meet at one interface, in vacuum. A metal's slab is about 12 Å thick, and another's about 18 to 22 Å, or less in the densest crystals. The learned potential PET-MAD, with D3, thins the strained film, relaxes each slab's far face, and searches the placings of a few stored endings. It moves a magnetic metal, and some other magnets, only as a whole, and those thin as a usual metal does. For up to three pairs of endings, DFT then relaxes up to 6 Å on each side of the interface, with the rest of the film rigid, and the same atoms of each slab alone. The values are those of the pair with the highest work of separation less the cost of its two cuts, which is the potential's less what the bare slabs gain in DFT. Band edges are the unstrained bulk crystals' in HSE06, plus spin–orbit shifts from r²SCAN in VASP where an element is as heavy as Cu (in a magnet, only with Se, Br, Te or I). They are lined up by the atoms' potentials in each slab's middle, and followed to the interface along any field there. Where a metal's carriers enter r²SCAN's own bands, they are read just behind the relaxed atoms. The crystals were relaxed once beforehand in VASP's r²SCAN+rVV10, and PET-MAD ranked their faces.", "check_against_measurements": {"summary": "The barriers were compared with published measurements on 249 pairs, whatever face was measured and with a pair's two barriers related by its measured gap, and were 0.45 eV off for electrons and 0.53 for holes (root mean square), with the largest misses on wide gaps. Their differences between two substrates under one metal beat predicting none, though for electrons only narrowly without the gaps of over 5 eV, but those between two metals on one substrate didn't: they were 0.44 eV off against 0.38, though 70% of those measured at 0.2 eV or more had the right sign. The works were compared with those of 62 pairs, mostly from liquid drops on ceramics or glass and then raised by 28% (the median by which the solid metals' calculated surface energies exceed their liquids' measured surface tensions), and were 0.76 J/m² too high on average, most of all on nitrides, SiC and diamond, and their differences were worse than predicting none (1.04 against 0.54 J/m²). The dipole is unchecked. Where two metals' barriers were calculated to differ by 0.65 eV or more, the measured difference was typically a third of that, so a ranking of metals is the calculation's, and may not hold in real contacts. The 25 electron barriers that were calculated at 0.6 eV or less, with 1.5 eV or more for holes, were 0.5 eV too low on average. About a fifth of the library was added after this comparison: most of its magnets, ordered alloys and semimetals, every crystal of over 24 atoms, and those with Pr, Nd or a noble gas. Eleven electron barriers with those metals, seven of them Cr's, were then 0.77 eV off, or 0.43 without Cr on BN, which was 2.2 eV too low. Three more were stopped unfinished.", "properties": {"electron barrier": {"bar": "missed, with an error in a change of substrate of 0.63 eV, against a bar of 0.40 and 1.31 for predicting no change", "least_change_taken_as_resolved": "0.65 eV"}, "hole barrier": {"bar": "missed, with an error in a change of substrate of 0.80 eV, against a bar of 0.40 and 1.71 for predicting no change", "least_change_taken_as_resolved": "0.8 eV"}}, "failed": {"a barrier's change between two metals on one substrate": "an error of 0.44 eV, against a bar of 0.40 and 0.38 for predicting no change", "work of separation": "an error in a change of 1.04 J/m², against a bar of 0.45 and 0.54 for predicting no change"}}, "known_limit": "Against measurements of liquid metals on crystals with a gap, this method's works of separation did worse than predicting no change. They are those of ideal, clean faces, and can be many times the measured ones, above all on diamond, SiC and nitrides.", "no_result": "PbO₂ has no gap in HSE06 with spin–orbit coupling.", "run_times": ["structure search with the learned potential PET-MAD and D3 (80 atoms): 163 s on 16 vCPUs (AMD EPYC).", "r²SCAN+rVV10 potentials and edges of a bulk crystal in our DFT code (6 atoms): 19 s on 16 vCPUs (Intel Xeon).", "HSE06 band edges of a bulk crystal in our DFT code (6 atoms): 9 s on 16 vCPUs (AMD EPYC)."]}